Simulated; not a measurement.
{"series": "Selective deposition: each precursor on a layer of PhSH [benzenethiol] on bare Ru(0001)", "what_changes": "the precursor", "about": "These values are gathered from the members' own records, and the series may have further members that aren't given here. A pair of members is compared in the methods that have both. The methods disagree on it if two put it in opposite orders, each by more than any stated margin, and it's otherwise too close to tell if one is within that margin. Signs are counted likewise. A percentage is null where the mean size is within the margin. Agreement between methods doesn't show that they're right.", "quantities": [{"quantity": "the whole precursor's adsorption energy on the full layer, in eV", "methods_and_checks": ["Plane-wave PAW DFT on slabs in the DFT code. Learned potentials proposed the structures, r²SCAN+rVV10 converged them, and any other method is a single point on those. Energies have no zero-point terms. Each member has the fastest of its searched reactions, by transition-state theory at 250 °C and 10 Pa, so the sort can change along the series. A product can fall back until its by-product leaves, or until a further step uses it up, which is assumed to take a second. An H atom that splits off an arriving molecule on a metal is assumed not to return. The layer is one packing in a small periodic cell, on an ideal slab, and a missing molecule repeats in every cell. A real layer has a range of gaps, and boundaries and dirt, and can spread aside to make room. A co-reactant can also change it, as by hydrolysing a silane's remaining ligands. So these numbers don't say whether a real film grows. No barrier in a layer has been checked against a measurement. Forty cases on layers were searched again, from another seed and with twice the effort. In r²SCAN+rVV10, 76 bound states moved by 0.06 eV on average (5% of the binding), and three were lower by 0.2 to 0.9 eV. 126 reactions' tops moved by 0.15 eV (13% of their mean distance from the gas's level): 12 were lower by 0.2 to 1.3 eV, and 14 higher by 0.2 to 1.0. So the fastest rate at 250 °C moved over a hundredfold on 17 of 75 faces. Both searches share their potentials and their rules for sites, and can miss the same path. These are calculated steps on ideal slabs, and no forecast of whether or where a film grows, even where the methods agree. A rule that we built on such steps called 22 of 50 published cases of selective deposition rightly (44%), where always saying “no selectivity” gets 25."], "members": [{"member": "Hf(NMe₂)₄ [tetrakis(dimethylamido)hafnium]", "r²SCAN+rVV10": -0.9, "rev-vdW-DF2": -0.73, "optB88-vdW": -1.01}, {"member": "HfCl₄ [hafnium tetrachloride]", "r²SCAN+rVV10": -0.89, "rev-vdW-DF2": -0.73, "optB88-vdW": -0.9}, {"member": "HfCp(NMe₂)₃ [(cyclopentadienyl)tris(dimethylamido)hafnium]", "r²SCAN+rVV10": -0.92, "rev-vdW-DF2": -0.77, "optB88-vdW": -1.03}, {"member": "Ru(EtCp)₂ [bis(ethylcyclopentadienyl)ruthenium]", "r²SCAN+rVV10": -0.81, "rev-vdW-DF2": -0.69, "optB88-vdW": -0.92}, {"member": "Ru(tmm)(CO)₃ [tricarbonyl(trimethylenemethane)ruthenium]", "r²SCAN+rVV10": -0.63, "rev-vdW-DF2": -0.51, "optB88-vdW": -0.69}, {"member": "RuO₄ [ruthenium tetroxide]", "r²SCAN+rVV10": -2.07, "rev-vdW-DF2": -1.69, "optB88-vdW": -1.99}], "agreement": {"margin": 0.1, "all methods": {"on_each_member's_sign": {"agree": 6, "disagree": 0}, "on_each_pair's_order": {"agree": 9, "disagree": 0, "too_close_to_tell": 6}}, "rev-vdW-DF2 against r²SCAN+rVV10": {"on_each_member's_sign": {"agree": 6, "disagree": 0}, "on_each_pair's_order": {"agree": 9, "disagree": 0, "too_close_to_tell": 6}, "mean_difference": 0.183, "mean_absolute_difference_as_percent_of_the_mean_size": 17.7, "mean_absolute_difference_in_changes_between_members_as_percent_of_their_mean_size": 19.4}, "optB88-vdW against r²SCAN+rVV10": {"on_each_member's_sign": {"agree": 6, "disagree": 0}, "on_each_pair's_order": {"agree": 10, "disagree": 0, "too_close_to_tell": 5}, "mean_difference": -0.0533, "mean_absolute_difference_as_percent_of_the_mean_size": 7.7, "mean_absolute_difference_in_changes_between_members_as_percent_of_their_mean_size": 17.2}}}, {"quantity": "the energy of the fastest reaction's top on the full layer, from the reactants, in eV", "methods_and_checks": ["Plane-wave PAW DFT on slabs in the DFT code. Learned potentials proposed the structures, r²SCAN+rVV10 converged them, and any other method is a single point on those. Energies have no zero-point terms. Each member has the fastest of its searched reactions, by transition-state theory at 250 °C and 10 Pa, so the sort can change along the series. A product can fall back until its by-product leaves, or until a further step uses it up, which is assumed to take a second. An H atom that splits off an arriving molecule on a metal is assumed not to return. The layer is one packing in a small periodic cell, on an ideal slab, and a missing molecule repeats in every cell. A real layer has a range of gaps, and boundaries and dirt, and can spread aside to make room. A co-reactant can also change it, as by hydrolysing a silane's remaining ligands. So these numbers don't say whether a real film grows. No barrier in a layer has been checked against a measurement. Forty cases on layers were searched again, from another seed and with twice the effort. In r²SCAN+rVV10, 76 bound states moved by 0.06 eV on average (5% of the binding), and three were lower by 0.2 to 0.9 eV. 126 reactions' tops moved by 0.15 eV (13% of their mean distance from the gas's level): 12 were lower by 0.2 to 1.3 eV, and 14 higher by 0.2 to 1.0. So the fastest rate at 250 °C moved over a hundredfold on 17 of 75 faces. Both searches share their potentials and their rules for sites, and can miss the same path. These are calculated steps on ideal slabs, and no forecast of whether or where a film grows, even where the methods agree. A rule that we built on such steps called 22 of 50 published cases of selective deposition rightly (44%), where always saying “no selectivity” gets 25."], "members": [{"member": "Hf(NMe₂)₄ [tetrakis(dimethylamido)hafnium]", "note": "Hf(NMe₂)₄ → C₈H₂₃HfN₄* + H*, by C–H scission. Somewhere on its path inhibitors have moved across the face, with no barrier calculated for that.", "r²SCAN+rVV10": -0.14, "rev-vdW-DF2": 0.04, "optB88-vdW": -0.25}, {"member": "HfCp(NMe₂)₃ [(cyclopentadienyl)tris(dimethylamido)hafnium]", "note": "HfCp(NMe₂)₃ → C₁₁H₂₂HfN₃* + H*, by C–H scission. Somewhere on its path inhibitors have moved across the face, with no barrier calculated for that.", "r²SCAN+rVV10": 0.34, "rev-vdW-DF2": 0.52, "optB88-vdW": 0.27}, {"member": "Ru(EtCp)₂ [bis(ethylcyclopentadienyl)ruthenium]", "note": "Ru(EtCp)₂ → C₁₄H₁₇Ru* + H*, by C–H scission. Somewhere on its path inhibitors have moved across the face, with no barrier calculated for that.", "r²SCAN+rVV10": 0.41, "rev-vdW-DF2": 0.56, "optB88-vdW": 0.38}, {"member": "Ru(tmm)(CO)₃ [tricarbonyl(trimethylenemethane)ruthenium]", "note": "Ru(tmm)(CO)₃ → C₇H₅O₃Ru* + H*, by C–H scission. Somewhere on its path inhibitors have moved across the face, with no barrier calculated for that.", "r²SCAN+rVV10": 0.55, "rev-vdW-DF2": 0.7, "optB88-vdW": 0.63}, {"member": "RuO₄ [ruthenium tetroxide]", "note": "RuO₄ → RuO₃* + O*. Somewhere on its path inhibitors have moved across the face, with no barrier calculated for that.", "r²SCAN+rVV10": -3.92, "rev-vdW-DF2": -3.24, "optB88-vdW": -3.43}], "agreement": {"margin": 0.1, "all methods": {"on_each_member's_sign": {"agree": 4, "disagree": 0, "too_close_to_tell": 1}, "on_each_pair's_order": {"agree": 9, "disagree": 0, "too_close_to_tell": 1}}, "rev-vdW-DF2 against r²SCAN+rVV10": {"on_each_member's_sign": {"agree": 4, "disagree": 0, "too_close_to_tell": 1}, "on_each_pair's_order": {"agree": 9, "disagree": 0, "too_close_to_tell": 1}, "mean_difference": 0.268, "mean_absolute_difference_as_percent_of_the_mean_size": 25.0, "mean_absolute_difference_in_changes_between_members_as_percent_of_their_mean_size": 11.5}, "optB88-vdW against r²SCAN+rVV10": {"on_each_member's_sign": {"agree": 5, "disagree": 0}, "on_each_pair's_order": {"agree": 9, "disagree": 0, "too_close_to_tell": 1}, "mean_difference": 0.072, "mean_absolute_difference_as_percent_of_the_mean_size": 14.6, "mean_absolute_difference_in_changes_between_members_as_percent_of_their_mean_size": 14.2}}}, {"quantity": "the whole precursor's adsorption energy on the layer with one molecule missing, in eV", "methods_and_checks": ["Plane-wave PAW DFT on slabs in the DFT code. Learned potentials proposed the structures, r²SCAN+rVV10 converged them, and any other method is a single point on those. Energies have no zero-point terms. Each member has the fastest of its searched reactions, by transition-state theory at 250 °C and 10 Pa, so the sort can change along the series. A product can fall back until its by-product leaves, or until a further step uses it up, which is assumed to take a second. An H atom that splits off an arriving molecule on a metal is assumed not to return. The layer is one packing in a small periodic cell, on an ideal slab, and a missing molecule repeats in every cell. A real layer has a range of gaps, and boundaries and dirt, and can spread aside to make room. A co-reactant can also change it, as by hydrolysing a silane's remaining ligands. So these numbers don't say whether a real film grows. No barrier in a layer has been checked against a measurement. Forty cases on layers were searched again, from another seed and with twice the effort. In r²SCAN+rVV10, 76 bound states moved by 0.06 eV on average (5% of the binding), and three were lower by 0.2 to 0.9 eV. 126 reactions' tops moved by 0.15 eV (13% of their mean distance from the gas's level): 12 were lower by 0.2 to 1.3 eV, and 14 higher by 0.2 to 1.0. So the fastest rate at 250 °C moved over a hundredfold on 17 of 75 faces. Both searches share their potentials and their rules for sites, and can miss the same path. These are calculated steps on ideal slabs, and no forecast of whether or where a film grows, even where the methods agree. A rule that we built on such steps called 22 of 50 published cases of selective deposition rightly (44%), where always saying “no selectivity” gets 25."], "members": [{"member": "Hf(NMe₂)₄ [tetrakis(dimethylamido)hafnium]", "r²SCAN+rVV10": -2.86, "rev-vdW-DF2": -2.14, "optB88-vdW": -2.22}, {"member": "HfCl₄ [hafnium tetrachloride]", "r²SCAN+rVV10": -2.97, "rev-vdW-DF2": -2.53, "optB88-vdW": -2.58}, {"member": "HfCp(NMe₂)₃ [(cyclopentadienyl)tris(dimethylamido)hafnium]", "r²SCAN+rVV10": -2.2, "rev-vdW-DF2": -1.49, "optB88-vdW": -1.54}, {"member": "Ru(EtCp)₂ [bis(ethylcyclopentadienyl)ruthenium]", "r²SCAN+rVV10": -2.21, "rev-vdW-DF2": -1.81, "optB88-vdW": -1.84}, {"member": "Ru(tmm)(CO)₃ [tricarbonyl(trimethylenemethane)ruthenium]", "r²SCAN+rVV10": -3.71, "rev-vdW-DF2": -3.14, "optB88-vdW": -2.97}, {"member": "RuO₄ [ruthenium tetroxide]", "r²SCAN+rVV10": -4.61, "rev-vdW-DF2": -4.04, "optB88-vdW": -4.15}], "agreement": {"margin": 0.1, "all methods": {"on_each_member's_sign": {"agree": 6, "disagree": 0}, "on_each_pair's_order": {"agree": 14, "disagree": 0, "too_close_to_tell": 1}}, "rev-vdW-DF2 against r²SCAN+rVV10": {"on_each_member's_sign": {"agree": 6, "disagree": 0}, "on_each_pair's_order": {"agree": 14, "disagree": 0, "too_close_to_tell": 1}, "mean_difference": 0.568, "mean_absolute_difference_as_percent_of_the_mean_size": 18.4, "mean_absolute_difference_in_changes_between_members_as_percent_of_their_mean_size": 14.5}, "optB88-vdW against r²SCAN+rVV10": {"on_each_member's_sign": {"agree": 6, "disagree": 0}, "on_each_pair's_order": {"agree": 14, "disagree": 0, "too_close_to_tell": 1}, "mean_difference": 0.543, "mean_absolute_difference_as_percent_of_the_mean_size": 17.6, "mean_absolute_difference_in_changes_between_members_as_percent_of_their_mean_size": 17.0}}}, {"quantity": "the energy of the fastest reaction's top on the layer with one molecule missing, from the reactants, in eV", "methods_and_checks": ["Plane-wave PAW DFT on slabs in the DFT code. Learned potentials proposed the structures, r²SCAN+rVV10 converged them, and any other method is a single point on those. Energies have no zero-point terms. Each member has the fastest of its searched reactions, by transition-state theory at 250 °C and 10 Pa, so the sort can change along the series. A product can fall back until its by-product leaves, or until a further step uses it up, which is assumed to take a second. An H atom that splits off an arriving molecule on a metal is assumed not to return. The layer is one packing in a small periodic cell, on an ideal slab, and a missing molecule repeats in every cell. A real layer has a range of gaps, and boundaries and dirt, and can spread aside to make room. A co-reactant can also change it, as by hydrolysing a silane's remaining ligands. So these numbers don't say whether a real film grows. No barrier in a layer has been checked against a measurement. Forty cases on layers were searched again, from another seed and with twice the effort. In r²SCAN+rVV10, 76 bound states moved by 0.06 eV on average (5% of the binding), and three were lower by 0.2 to 0.9 eV. 126 reactions' tops moved by 0.15 eV (13% of their mean distance from the gas's level): 12 were lower by 0.2 to 1.3 eV, and 14 higher by 0.2 to 1.0. So the fastest rate at 250 °C moved over a hundredfold on 17 of 75 faces. Both searches share their potentials and their rules for sites, and can miss the same path. These are calculated steps on ideal slabs, and no forecast of whether or where a film grows, even where the methods agree. A rule that we built on such steps called 22 of 50 published cases of selective deposition rightly (44%), where always saying “no selectivity” gets 25."], "members": [{"member": "Hf(NMe₂)₄ [tetrakis(dimethylamido)hafnium]", "note": "Hf(NMe₂)₄ → C₈H₂₃HfN₄* + H*, by C–H scission.", "r²SCAN+rVV10": -2.41, "rev-vdW-DF2": -1.76, "optB88-vdW": -1.75}, {"member": "HfCl₄ [hafnium tetrachloride]", "note": "HfCl₄ → HfCl₃* + Cl*.", "r²SCAN+rVV10": -2.74, "rev-vdW-DF2": -2.26, "optB88-vdW": -2.25}, {"member": "HfCp(NMe₂)₃ [(cyclopentadienyl)tris(dimethylamido)hafnium]", "note": "HfCp(NMe₂)₃ → C₁₁H₂₂HfN₃* + H*, by C–H scission. Somewhere on its path inhibitors have moved across the face, with no barrier calculated for that.", "r²SCAN+rVV10": -1.77, "rev-vdW-DF2": -1.07, "optB88-vdW": -0.99}, {"member": "Ru(EtCp)₂ [bis(ethylcyclopentadienyl)ruthenium]", "note": "Ru(EtCp)₂ → C₁₄H₁₇Ru* + H*, by C–H scission. Somewhere on its path inhibitors have moved across the face, with no barrier calculated for that.", "r²SCAN+rVV10": -1.52, "rev-vdW-DF2": -1.17, "optB88-vdW": -1.12}, {"member": "Ru(tmm)(CO)₃ [tricarbonyl(trimethylenemethane)ruthenium]", "note": "Ru(tmm)(CO)₃ → Ru(tmm)(CO)₂* + CO*. Somewhere on its path inhibitors have moved across the face, with no barrier calculated for that.", "r²SCAN+rVV10": -3.66, "rev-vdW-DF2": -3.12, "optB88-vdW": -3.07}, {"member": "RuO₄ [ruthenium tetroxide]", "note": "RuO₄ → its products* (Ru–O parted). It's taken to have no barrier, which DFT didn't test."}], "agreement": {"margin": 0.1, "all methods": {"on_each_member's_sign": {"agree": 5, "disagree": 0}, "on_each_pair's_order": {"agree": 9, "disagree": 1}}, "rev-vdW-DF2 against r²SCAN+rVV10": {"on_each_member's_sign": {"agree": 5, "disagree": 0}, "on_each_pair's_order": {"agree": 9, "disagree": 0, "too_close_to_tell": 1}, "mean_difference": 0.544, "mean_absolute_difference_as_percent_of_the_mean_size": 22.5, "mean_absolute_difference_in_changes_between_members_as_percent_of_their_mean_size": 16.6}, "optB88-vdW against r²SCAN+rVV10": {"on_each_member's_sign": {"agree": 5, "disagree": 0}, "on_each_pair's_order": {"agree": 9, "disagree": 1}, "mean_difference": 0.584, "mean_absolute_difference_as_percent_of_the_mean_size": 24.1, "mean_absolute_difference_in_changes_between_members_as_percent_of_their_mean_size": 17.7}}}]}